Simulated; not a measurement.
{"formula": "Fr3YF7", "space_group": "Cm", "property": "magnetic ordering temperature, exchange couplings and magnons", "method": {"name": "r²SCAN linear response, with a classical Monte Carlo", "program": "The DFT code and UppASD 6.0.2", "known_error": "Our tests had too few crystals with such spins to give its error."}, "notes": ["These values belong to the calculated collinear order, which may well not be the real one, and another order would have others.", "The spins are turned slightly, with all the electrons free to relax, and the energy is mapped on E = −Σ J e·e over pairs of unit vectors, so a positive J favours parallel spins.", "The response is on a k-mesh of 75 points, with 122 empty bands and a smearing of 0.05 eV.", "The Curie–Weiss temperature is much rougher than an ordering temperature, and can have the wrong sign where couplings compete.", "With the same couplings, quantum spins S would have mean-field and Curie–Weiss temperatures (S + 1)/S times as large as these classical ones.", "An element's sites are numbered as they come in the structure.", "The values leave out spin–orbit coupling.", "The remaining notes are on the crystal's structure and ground state.", "Nearly all the compounds of Fr from which the hull is built are copies of like elements' compounds, so a missing competing phase is likelier than usual.", "Where the moments lie on non-metals, the gap in r²SCAN can be far narrower than a hybrid functional's.", "r²SCAN can choose the wrong magnetic order, or give one to a crystal that really has none."], "caution": "Some of these results are doubtful; see the notes after them.", "structure": {"cell": {"a": 10.014, "b": 10.358, "c": 6.847, "beta": 132.32}, "sites": [["Fr", "2a", 0, 0, 0], ["Fr", "4b", 0.028, 0.2619, 0.5275], ["Y", "2a", 0.4752, 0, -0.0258], ["F", "2a", 0.2118, 0, 0.5779], ["F", "2a", 0.3574, 0, 0.1485], ["F", "2a", 0.6405, 0, 0.8749], ["F", "4b", 0.2258, 0.4063, 0.387], ["F", "4b", 0.4412, 0.2101, 0.9162]], "relaxed_in": "r²SCAN", "starting_structure": "a guess, made by putting other elements into another crystal's structure, with its cell estimated from like compounds, by learned potentials and a fit to DFT's volumes"}, "values": {"curie_temperature_K": null}, "ground_state": {"method": "r²SCAN", "program": "dft", "energy_above_hull_meV_per_atom": 19, "magnetic_order": "ferromagnetic", "kind_of_order_is_decided_in_this_method": false}, "notes_on_the_results": {"notes": ["None of the figures below is given as a value, since its spins lie on molecules or small clusters, whose atoms turn together, and the model takes each atom for a spin of its own.", "In this calculation it is an insulator. Its spins are F4 0.50 μB, with what they induce around them.", "The chief couplings in meV, each with the first atom's number of such neighbours: F4–F4 +362.8 (1 at 1.94 Å), +0.21 (2 at 5.96 Å), +0.02 (2 at 6.02 Å), −0.10 (2 at 7.20 Å), −0.03 (2 at 7.20 Å).", "All of one atom's couplings add up to: F4 +363 meV. The model fades them out between 7 and 14 Å, and each sum is of the faded ones, though the chief couplings are given whole.", "This order isn't quite stable in the model, but cooling it in UppASD finds nothing that is lower by a thousandth of its energy.", "In a classical Monte Carlo (UppASD) it is disordered even at a twenty-fifth of the 1400 K of mean field, so no ordering temperature or magnons are given. Its couplings of over a twentieth of the strongest join the spins only into small groups. The Curie–Weiss temperature is +1400 K for these classical spins.", "The remaining notes are on the crystal's structure and ground state.", "The magnetic order is undecided, since the lowest states are too close to rank with confidence.", "The gap depends on the order: in r²SCAN and on the same k-points, another state, with opposed spins and no net moment, has a gap that is 0.06 eV wider."]}, "run_times": {"this_property": ["r²SCAN single point (11 atoms, 60 k-points, spin-polarised, light settings): 91 s on 4 vCPUs (Intel Xeon).", "r²SCAN single point with exchange couplings (11 atoms, 75 k-points, spin-polarised): 1.9 min on 16 vCPUs (Intel Xeon).", "UppASD, classical Heisenberg Monte Carlo temperature scan with the model's ground state and spin waves (2 spins and 89 couplings per cell, supercells of some thousands of spins): 11 s on 16 vCPUs (AMD EPYC).", "Together these used 39 vCPU-minutes."]}}